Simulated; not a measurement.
{"series": "Pairs of Bi on a site of Si with a defect on a site of Si in silicon, at the charge -1", "what_changes": "the partner", "about": "These values are gathered from the members' own records, and the series may have further members that aren't given here. A pair of members is compared in the methods that have both. The methods disagree on it if two put it in opposite orders, each by more than any stated margin, and it's otherwise too close to tell if one is within that margin. Signs are counted likewise. A percentage is null where the mean size is within the margin. Agreement between methods doesn't show that they're right.", "quantities": [{"quantity": "the relaxation volume with the Fermi level tied to the valence band's edge, in Å³", "methods_and_checks": ["Plane-wave PAW DFT, from supercells' stresses, with each method on its own lattice. Against measurements, and as a share of their mean size, HSE06 missed the volumes of 12 dopants in Si, Ge, GaAs and diamond by 20% on average, the pressure shifts of 16 levels in Si, Ge, GaAs and InP by 19%, and the traceless dipoles of 6 defects in Si and diamond by 26%, with every clear sign right. Most of those levels' shifts are largely the band's own. No other host was checked, and so no oxide or nitride."], "members": [{"member": "Au on a site of Si", "HSE06": 18.7, "DD-r²SCAN": 18.8, "r²SCAN": 18.9}, {"member": "C on a site of Si", "HSE06": -6.8, "DD-r²SCAN": -6.3, "r²SCAN": -6.4}, {"member": "Zn on a site of Si", "HSE06": 16.5, "DD-r²SCAN": 16.0, "r²SCAN": 16.0}, {"member": "a vacancy of Si", "HSE06": -1.9, "DD-r²SCAN": -1.0, "r²SCAN": -1.1}], "agreement": {"margin": 0.7, "all methods": {"on_each_member's_sign": {"agree": 4, "disagree": 0}, "on_each_pair's_order": {"agree": 6, "disagree": 0}}, "DD-r²SCAN against HSE06": {"on_each_member's_sign": {"agree": 4, "disagree": 0}, "on_each_pair's_order": {"agree": 6, "disagree": 0}, "mean_difference": 0.25, "mean_absolute_difference_as_percent_of_the_mean_size": 4.6, "mean_absolute_difference_in_changes_between_members_as_percent_of_their_mean_size": 4.8}, "r²SCAN against HSE06": {"on_each_member's_sign": {"agree": 4, "disagree": 0}, "on_each_pair's_order": {"agree": 6, "disagree": 0}, "mean_difference": 0.225, "mean_absolute_difference_as_percent_of_the_mean_size": 4.3, "mean_absolute_difference_in_changes_between_members_as_percent_of_their_mean_size": 4.3}}}]}